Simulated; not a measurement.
{"property": "how strain changes a point defect's energies", "host": "wurtzite AlN", "formula": "AlN", "defect": "Si on a site of Al paired with Y on a site of Al", "symbol": "Si_Al–Y_Al", "method": "Plane-wave PAW DFT, in a supercell of 300 sites with one k-point at Γ, Gaussian smearing of 0.01 eV and no symmetry, at 0 K and without vibrations, dispersion or spin–orbit coupling. Each charge starts from its own lowest site, structure and spin, which a search of many sites, rebonded shapes and random moves had found in r²SCAN and HSE06, without strain and with an older build. HSE06 relaxed the atoms to 0.005 eV/Å without strain, and to 0.01 at each strain of the series. DD-r²SCAN and r²SCAN each moved the atoms again, without strain. Each method has its own lattice and elastic constants, and its cutoff's middle is 510 eV in HSE06, 570 eV in DD-r²SCAN and 570 eV in r²SCAN. DD-r²SCAN is a dielectric-dependent global hybrid on r²SCAN, whose 23.6% of exact exchange is the inverse of r²SCAN's optical permittivity. G₀W₀ gives only the slope of the host's gap, on r²SCAN's orbitals and lattice and among 6×6×2 k-points, and warned that its gap or screening isn't converged. Each relaxed cell was searched for lower electronic states, with an open shell's net spin held. A strained one starts from the unstrained structure and magnetic order, so another form may come lower under strain. Dipoles come from the stress less the perfect supercell's, averaged over the defect's own symmetry. Charged formation energies have Kumagai and Oba's correction, with r²SCAN's static permittivity and its slope in the strain. Their dipoles take the band edge's own slope, in place of the program's estimated offset.", "known_error": "Against measurements, and as a share of their mean size, HSE06 missed the volumes of 12 dopants in Si, Ge, GaAs and diamond by 20% on average, the pressure shifts of 16 levels in Si, Ge, GaAs and InP by 19%, and the traceless dipoles of 6 defects in Si and diamond by 26%, with every clear sign right. Most of those levels' shifts are largely the band's own. No other host was checked, and so no oxide or nitride.", "definitions": "Strain and stress are positive in tension. The conventional cell's a lies along x and its b in the plane of x and y, and tensors are listed as xx, yy, zz, yz, xz and xy. The elastic dipole is minus the formation energy's slope in the strain, with the atoms' chemical potentials fixed. The relaxation volume is that energy's slope in the pressure, where 1 Å³ is 6.24 meV/GPa. It's the crystal's change of volume at a fixed number of sites. An atom's listed neighbours are only its nearest, and may leave out bonds that are over about a tenth longer. A charged defect's values depend on where its electrons go, and have the Fermi level tied to the valence band's top unless they name the conduction band. Where a strain splits either edge, dipoles and slopes take its mean, while the series takes the highest valence state and the lowest conduction one. Under biaxial strain the crystal is a film on the named plane with a free face, and under uniaxial stress a bar along the named direction with free sides, both by linear elasticity. Slopes are for the printed orientation under each equivalent plane or direction. The series takes at each sign the one that lowers the energy most, as if the defect could turn. Each charge is oriented and turned by itself, so the difference of two charges' printed slopes needn't be a level's. The values hold only for the printed form and its copies under the host's symmetry. Any form on an unlike site or along an unlike bond (basal instead of along c, or the reverse) wasn't strained, though it can lie close in energy and have slopes of the other sign.", "notes": [], "host_crystal": {"space_group": "P6_3mc", "a_b_c_Å": {"HSE06": [3.105, 3.105, 4.968], "DD-r²SCAN": [3.094, 3.094, 4.951], "r²SCAN": [3.107, 3.107, 4.979]}, "volume_per_atom_Å3": {"HSE06": 10.37, "DD-r²SCAN": 10.26, "r²SCAN": 10.41}, "bulk_modulus_GPa": {"HSE06": 212, "DD-r²SCAN": 220, "r²SCAN": 210}, "elastic_constants_in_HSE06_GPa": {"C11": 406, "C12": 140, "C13": 110, "C33": 381, "C44": 123, "C66": 133}, "band_gap_eV": {"HSE06": 5.62, "DD-r²SCAN": 6.79, "r²SCAN": 4.91}, "gap_under_pressure_meV_per_GPa": {"HSE06": 43.7, "DD-r²SCAN": 43.8, "r²SCAN": 42.1, "G₀W₀": 47.5}, "dipole_to_add_per_unit_charge_for_the_conduction_band_in_HSE06_eV": [12.2, 12.2, 4.4, 0.0, 0.0, 0.0]}, "states": [{"charge": 1, "net_spin_μB": 0, "structure_in_HSE06": {"point_group_within_0.1_Å": "1", "in_words": "One Y has 4 N at 2.14 to 2.20 Å and 3 Al at 3.07 to 3.09 Å, and lies on a site of Al, which in the perfect crystal has 4 neighbours at a mean 1.89 Å. One Si has 4 N at 1.73 to 1.79 Å, and lies on a site of Al, which in the perfect crystal has 4 neighbours at a mean 1.89 Å. The host's other largest moves are N by 0.35 Å.", "nearest_atoms_Å": ["Si 0.81 -1.38 0.04", "Y -0.81 1.38 -0.04", "N 0.98 0.22 -0.60", "N 2.24 -2.24 -0.51", "N 0.75 -1.33 1.83", "N -0.70 -2.16 -0.51", "N -0.82 3.44 -0.63", "N -2.59 0.34 -0.62", "N -0.81 1.36 2.15", "Al -0.81 3.24 -2.49", "Al -2.43 0.43 -2.48", "Al 0.81 0.41 -2.50"]}, "Bader_charges_and_volumes_in_HSE06": "Y +2.00 e and 12.5 Å³; Si +3.13 e and 3.4 Å³; the perfect host's Al +2.48 e and 3.7 Å³; the perfect host's N -2.48 e and 17.0 Å³", "elastic_dipole_eV": {"HSE06": [9.8, 11.5, 13.8, 0.0, -0.1, -1.5], "DD-r²SCAN": [10.3, 12.2, 14.4, 0.0, -0.1, -1.6], "r²SCAN": [10.0, 11.7, 14.3, 0.0, -0.1, -1.5]}, "relaxation_volume_Å3": {"HSE06": 8.9, "DD-r²SCAN": 9.0, "r²SCAN": 9.3}, "relaxation_volume_with_the_Fermi_level_at_the_conduction_band_Å3": {"HSE06": 15.9, "DD-r²SCAN": 16.1, "r²SCAN": 16.0}, "slopes_of_the_formation_energy": {"meV_per_%_of_biaxial_strain": {"(0 0 1)": {"HSE06": -133, "DD-r²SCAN": -144, "r²SCAN": -138}}, "meV_per_%_of_strain_under_uniaxial_stress": {"[1 0 0], [1 1 0]": {"HSE06": -36, "DD-r²SCAN": -39, "r²SCAN": -38}, "[0 1 0]": {"HSE06": -69, "DD-r²SCAN": -75, "r²SCAN": -71}}}}, {"charge": 0, "net_spin_μB": 1, "structure_in_HSE06": {"point_group_within_0.04_Å": "1", "in_words": "One Y has 4 N at 2.15 to 2.22 Å, 1 Si at 2.96 Å and 4 Al at 3.04 to 3.11 Å, and lies on a site of Al, which in the perfect crystal has 4 neighbours at a mean 1.89 Å. One Si has 4 N at 1.76 to 1.87 Å, and lies on a site of Al, which in the perfect crystal has 4 neighbours at a mean 1.89 Å. The host's other largest moves are N by 0.40 Å and N by 0.30 Å. The largest moments, in μB, are 0.21 on Y, 0.20 on Si and 0.10 on Al.", "nearest_atoms_Å": ["Y 0.76 -1.27 -0.06", "Si -0.76 1.27 0.06", "N 0.77 0.84 -0.70", "N -2.29 0.57 -0.59", "N -0.76 1.41 1.87", "N -0.79 3.05 -0.50", "N -0.98 -2.38 -0.68", "N 2.59 -2.36 -0.65", "N 0.81 -1.33 2.16", "Al -2.28 -1.28 0.04", "Al -0.81 -2.26 -2.52", "Al 0.80 0.56 -2.55", "Al 2.42 -2.26 -2.50"]}, "Bader_charges_and_volumes_in_HSE06": "Y +1.89 e and 12.8 Å³; Si +2.74 e and 5.3 Å³", "elastic_dipole_eV": {"HSE06": [15.7, 14.1, 12.6, 0.6, -0.6, -2.1], "DD-r²SCAN": [16.4, 14.6, 13.3, 0.6, -0.6, -2.2], "r²SCAN": [15.8, 14.1, 13.1, 0.6, -0.6, -2.1]}, "relaxation_volume_Å3": {"HSE06": 10.6, "DD-r²SCAN": 10.7, "r²SCAN": 10.9}, "slopes_of_the_formation_energy": {"meV_per_%_of_biaxial_strain": {"(0 0 1)": {"HSE06": -224, "DD-r²SCAN": -235, "r²SCAN": -227}}, "meV_per_%_of_strain_under_uniaxial_stress": {"[1 0 0]": {"HSE06": -90, "DD-r²SCAN": -95, "r²SCAN": -92}, "[1 1 0]": {"HSE06": -51, "DD-r²SCAN": -53, "r²SCAN": -52}, "[0 1 0]": {"HSE06": -98, "DD-r²SCAN": -103, "r²SCAN": -99}}}}, {"charge": -1, "net_spin_μB": 0, "structure_in_HSE06": {"point_group_within_0.1_Å": "1", "in_words": "One Y has 4 N at 2.16 to 2.24 Å, 1 Si at 2.73 Å and 4 Al at 2.94 to 3.12 Å, and lies on a site of Al, which in the perfect crystal has 4 neighbours at a mean 1.89 Å. One Si has 3 N at 1.80 to 1.85 Å, and lies 0.43 Å from a site of Al, which in the perfect crystal has 4 neighbours at a mean 1.89 Å. The host's other largest moves are N by 0.39 Å, N by 0.33 Å and N by 0.32 Å.", "nearest_atoms_Å": ["Y 0.76 -1.13 -0.09", "Si -0.76 1.13 0.09", "N 0.82 1.00 -0.76", "N -2.37 0.78 -0.69", "N -0.76 1.58 1.88", "N -0.96 -2.25 -0.75", "N 0.83 -1.18 2.14", "N 2.63 -2.20 -0.71", "Al -2.17 -1.04 0.02", "Al -0.80 -2.09 -2.57", "Al 2.44 -2.08 -2.54", "Al 0.81 0.73 -2.59"]}, "Bader_charges_and_volumes_in_HSE06": "Y +1.90 e and 12.5 Å³; Si +1.86 e and 8.2 Å³", "elastic_dipole_eV": {"HSE06": [23.4, 21.1, 11.6, 0.4, -1.5, -3.9], "DD-r²SCAN": [24.5, 22.6, 12.3, 0.1, -1.6, -4.1], "r²SCAN": [23.6, 21.5, 12.0, 0.2, -1.5, -3.8]}, "relaxation_volume_Å3": {"HSE06": 13.8, "DD-r²SCAN": 14.0, "r²SCAN": 14.2}, "relaxation_volume_with_the_Fermi_level_at_the_conduction_band_Å3": {"HSE06": 6.8, "DD-r²SCAN": 7.0, "r²SCAN": 7.5}, "slopes_of_the_formation_energy": {"meV_per_%_of_biaxial_strain": {"(0 0 1)": {"HSE06": -378, "DD-r²SCAN": -402, "r²SCAN": -385}}, "meV_per_%_of_strain_under_uniaxial_stress": {"[1 0 0]": {"HSE06": -149, "DD-r²SCAN": -156, "r²SCAN": -150}, "[1 1 0]": {"HSE06": -83, "DD-r²SCAN": -91, "r²SCAN": -88}, "[0 1 0]": {"HSE06": -170, "DD-r²SCAN": -183, "r²SCAN": -174}}}}], "levels": [{"transition": "(+1/0)", "above_the_valence_band_eV": {"HSE06": 5.22, "DD-r²SCAN": 5.77, "r²SCAN": 4.58}, "growth_of_its_distance_from_the_valence_band_meV_per_GPa": {"HSE06": 10, "DD-r²SCAN": 10, "r²SCAN": 10}, "growth_of_its_distance_from_the_conduction_band_meV_per_GPa": {"HSE06": 33, "DD-r²SCAN": 34, "r²SCAN": 32}}, {"transition": "(0/-1)", "above_the_valence_band_eV": {"HSE06": 5.37, "DD-r²SCAN": 6.07, "r²SCAN": 4.85}, "growth_of_its_distance_from_the_valence_band_meV_per_GPa": {"HSE06": 20, "DD-r²SCAN": 21, "r²SCAN": 21}, "growth_of_its_distance_from_the_conduction_band_meV_per_GPa": {"HSE06": 24, "DD-r²SCAN": 23, "r²SCAN": 21}}], "agreement_of_the_methods": "Each of the defect's volumes and slopes has 3 methods. Of the 20 that aren't close to zero, they agree on every sign, and their range is a median 6% of the largest size. They agree on the order of the charges' volumes.", "series_in_HSE06": {"hydrostatic_pressure": {"volume_change_%": [-1.5, 0.0, 1.5], "pressure_GPa": [3.27, 0.0, -3.08], "band_gap_eV": [5.761, 5.623, 5.485], "charge_+1": {"change_in_formation_energy_meV": [180, 0, -174], "the_same_at_the_conduction_band_meV": [319, 0, -312], "mean_distance_from_Y_to_its_4_nearest_N_Å": [2.159, 2.168, 2.177], "mean_distance_from_Si_to_its_4_nearest_N_Å": [1.759, 1.766, 1.773]}, "charge_0": {"change_in_formation_energy_meV": [213, 0, -208], "mean_distance_from_Y_to_its_4_nearest_N_Å": [2.188, 2.197, 2.206], "mean_distance_from_Si_to_its_4_nearest_N_Å": [1.804, 1.812, 1.82]}, "charge_-1": {"change_in_formation_energy_meV": [273, 0, -275], "mean_distance_from_Y_to_its_4_nearest_N_Å": [2.207, 2.215, 2.223], "mean_distance_from_Si_to_its_3_nearest_N_Å": [1.819, 1.823, 1.82]}, "(+1/0)_above_the_valence_band_eV": [5.252, 5.22, 5.186], "(0/-1)_above_the_valence_band_eV": [5.432, 5.372, 5.304]}, "biaxial_strain_on_(0 0 1)": {"strain_%": [-2.0, -1.0, 0.0, 1.0, 2.0], "stress_GPa": [-10.51, -5.05, 0.0, 4.65, 8.92], "volume_change_per_unit_strain": 1.42, "band_gap_eV": [6.014, 5.84, 5.623, 5.405, 5.189], "rise_of_the_valence_top_beyond_its_mean_slope_meV": [28, -2, 0, -4, -15], "charge_+1": {"change_in_formation_energy_meV": [280, 128, 0, -138, -285], "the_same_at_the_conduction_band_meV": [671, 345, 0, -356, -719], "mean_distance_from_Y_to_its_4_nearest_N_Å": [2.147, 2.157, 2.168, 2.179, 2.191], "mean_distance_from_Si_to_its_4_nearest_N_Å": [1.754, 1.76, 1.766, 1.772, 1.779]}, "charge_0": {"change_in_formation_energy_meV": [422, 219, 0, -229, -465], "mean_distance_from_Y_to_its_4_nearest_N_Å": [2.175, 2.185, 2.197, 2.209, 2.222], "mean_distance_from_Si_to_its_4_nearest_N_Å": [1.801, 1.807, 1.812, 1.818, 1.823]}, "charge_-1": {"change_in_formation_energy_meV": [662, 363, 0, -401, -841], "mean_distance_from_Y_to_its_4_nearest_N_Å": [2.194, 2.204, 2.215, 2.226, 2.238], "mean_distance_from_Si_to_its_3_nearest_N_Å": [1.833, 1.83, 1.823, 1.807, 1.804]}, "(+1/0)_above_the_valence_band_eV": [5.363, 5.311, 5.22, 5.129, 5.04], "(0/-1)_above_the_valence_band_eV": [5.611, 5.516, 5.372, 5.199, 4.995], "notes": ["At +2%, the two levels of the charge 0 are in reverse order, so it isn't stable at any Fermi level there."]}, "uniaxial_stress_along_[1 0 0]_unless_another_is_named": {"strain_%": [-1.0, 0.0, 1.0], "stress_GPa": [-3.53, 0.0, 3.35], "volume_change_per_unit_strain": 0.51, "band_gap_eV": [5.698, 5.623, 5.544], "charge_+1": {"direction": ["[1 0 0]", null, "[0 1 0]"], "change_in_formation_energy_meV": [33, 0, -73], "the_same_at_the_conduction_band_meV": [109, 0, -151], "mean_distance_from_Y_to_its_4_nearest_N_Å": [2.164, 2.168, 2.172], "mean_distance_from_Si_to_its_4_nearest_N_Å": [1.764, 1.766, 1.767]}, "charge_0": {"direction": ["[1 1 0]", null, "[0 1 0]"], "change_in_formation_energy_meV": [49, 0, -102], "mean_distance_from_Y_to_its_4_nearest_N_Å": [2.193, 2.197, 2.202], "mean_distance_from_Si_to_its_4_nearest_N_Å": [1.81, 1.812, 1.811]}, "charge_-1": {"direction": ["[1 1 0]", null, "[0 1 0]"], "change_in_formation_energy_meV": [78, 0, -180], "mean_distance_from_Y_to_its_4_nearest_N_Å": [2.212, 2.215, 2.219], "mean_distance_from_Si_to_its_3_nearest_N_Å": [1.83, 1.823, 1.808]}, "(+1/0)_above_the_valence_band_eV": [5.235, 5.22, 5.19], "(0/-1)_above_the_valence_band_eV": [5.401, 5.372, 5.294]}}, "run_times": ["HSE06 relaxation and search for lower states of the perfect supercell, in the DFT code (300 atoms): 30 s on one H100.", "HSE06 relaxation and search for lower states, in the DFT code, 3 runs (300 atoms): 36 to 39 s each on one H100.", "HSE06 relaxations and searches for lower states under strain of the perfect supercell, in the DFT code, 5 runs (300 atoms): 50 to 97 s each on one H200.", "HSE06 relaxations and searches for lower states under strain, in the DFT code, 3 runs (300 atoms): 187 to 236 s each on one H100.", "DD-r²SCAN relaxation and search for lower states of the perfect supercell, in the DFT code (300 atoms): 43 s on one H200.", "DD-r²SCAN relaxation and search for lower states, in the DFT code, 3 runs (300 atoms): 43 to 55 s each on one H100.", "r²SCAN relaxation and search for lower states of the perfect supercell, in the DFT code (300 atoms): 66 s on 16 vCPUs (AMD EPYC).", "r²SCAN relaxation and search for lower states, in the DFT code, 3 runs (300 atoms): 150 to 516 s each on 16 vCPUs (Intel Xeon)."]}